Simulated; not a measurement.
{"subject": "Diffusion of B along the coincidence interface of Rh(111) with Ti-terminated TiN(111)", "series": ["Solutes and the host's own atoms diffusing along the coincidence interface of Rh(111) with Ti-terminated TiN(111), in which the moving element changes", "Diffusion of B along interfaces of Rh (fcc), in which the liner or cap changes"], "method": "Plane-wave PAW r²SCAN, at a cutoff of 510 eV, with no spin–orbit coupling, zero-point energy, tunnelling or entropy. The periodic cell has 187 sites and one defect, 10.7 Å from its images. Its size is fixed, as are the atoms at its second interface, 13.2 Å away through the Rh and 9.4 Å on the other side. The perfect crystal's cell has 108 sites, and meshes that are about as dense. A learned potential proposed the defect's forms and the hops between them, some of several atoms at once, from 4.5 Å into the Rh, where heights are negative, to 1.0 Å beyond the interface. The guest wasn't tried on the sites of the TiN or inside that, where it may lie lower. An optimiser of ours then relaxed on r²SCAN's forces the forms that might be lowest, and the forms and saddles of the lowest routes, aiming at 0.03 eV/Å, on 4 k-points and with a Gaussian smearing of 0.25 eV. Those runs had no spin. Hops in which atoms pass from site to site in a ring round the cell were left out. Each relaxed hop was traced from end to end, in steps that move no atom by more than about 1 Å, so a short one may have no points but its ends and its top. No frequencies were calculated. Each energy is a single point on 25 k-points, with a search for lower electronic states, extrapolated from a smearing of 0.15 eV. There the program solves a few k-points and interpolates to the rest, and the search's trials take a coarser mesh. The other methods are such single points on r²SCAN's deciding structures, on 25 k-points, scaled to their own volume of Rh: PBEsol (480 eV, lengths × 0.9943) and RPBE (480 eV, lengths × 1.0142). Lengths, charges and moments are r²SCAN's. A route is a chain of hops that carries B on without end, at least partly along the named direction, and its migration barrier is its highest point over that defect's lowest form. Each activation energy counts from the lowest state in its own cell, so where the interface binds the mover it can have a higher one than the crystal and still carry more. An activation energy adds the cost of forming that defect from the lowest state of B in the same cell, with the host's atoms taken from or given to the perfect crystal. B was made to travel only as an interstitial.", "known_errors": "In random cases without a gap, a second search, twice as hard and on another potential, changed the easiest direction's value by 0.03 eV on average (2% of the mean value), and by over 0.1 eV in 4 of 32, and the other direction's by 0.02 eV on average (1% of the mean value), and by over 0.1 eV in 3 of 32. In tests, mostly of metals' grain boundaries, a new search in a cell of about twice the area changed the easiest direction's value by 0.15 eV on average (8% of the mean value), and by over 0.1 eV in 7 of 12, and the other direction's by 0.13 eV on average (6% of the mean value), and by over 0.1 eV in 3 of 11. One ordered boundary or interface at 0 K isn't a real one, which is more disordered and has many routes.", "lab_check": "This sort missed its lab check, of activation energies along wires' interfaces. Differences between liners or caps were off by 0.39 eV, or 128% of their measured size. Real liners and caps are often amorphous, and ours are crystals.", "clean_interface": {"method": "r²SCAN", "surface_cells_of_wire_and_partner": [16, 13], "angle_between_their_shortest_lattice_vectors_deg": 13.9, "wire_strain_percent": 0, "partner_principal_strains_percent": [-0.4, -0.4], "wire_thickness_A": 13.2, "partner_thickness_A": 9.4, "wire_atoms_in_a_full_layer": 16, "wire_atoms_added_at_the_interface": 0, "wires_outer_layers": [{"atoms": 16, "spacing_from_the_partners_first_layer_A": 2.15}], "pairs_across_the_interface": {"Rh-N": {"shortest_A": 3.32}, "Rh-Ti": {"shortest_A": 2.34, "within_3.62_A": {"pairs_per_nm2": 54.0, "mean_A": 2.91}}}, "work_of_separation_J_m2": 5.56, "work_of_parting_one_layer_within_the_wire_J_m2": 3.4, "found_by": "learned potentials' searches over translations and the number of the wire's atoms, with the lowest forms relaxed in r²SCAN. The orientation and termination were chosen, and the interface was kept sharp."}, "in_the_perfect_crystal": [{"defect": "B on a site", "searched": {"PET-MAD": {"starts": 5, "forms": 1}, "r²SCAN": {"forms": 1}}, "forms": [{"form": "A", "B": {"neighbours_A": {"Rh": [2.03, 2.03, 2.03, 2.03]}, "next_atom_beyond_those_A": 2.49, "Voronoi_volume_A3": 12.1, "from_the_nearest_Rh_site_A": 1.3, "Bader_charge_e": 0.33}, "over_the_lowest_form_eV": {"r²SCAN": 0.0}}], "lowest_form_over_the_lowest_state_of_B_here_eV": {"r²SCAN": 1.23, "PBEsol": 1.35, "RPBE": 1.25}}, {"defect": "B as an interstitial", "searched": {"PET-MAD": {"starts": 23, "forms": 2, "paths": 8}, "r²SCAN": {"forms": 2, "paths": 1, "further_tops_looked_at": 4}}, "forms": [{"form": "A", "B": {"neighbours_A": {"Rh": [2.03, 2.03, 2.03, 2.03, 2.03, 2.03]}, "next_atom_beyond_those_A": 3.32, "Voronoi_volume_A3": 8.3, "Bader_charge_e": 0.31}, "over_the_lowest_form_eV": {"r²SCAN": 0.0}}], "lowest_form_over_the_lowest_state_of_B_here_eV": {"r²SCAN": 0.0, "PBEsol": 0.0, "RPBE": 0.0}, "main_hops": [{"hop": 1, "between_forms": ["A", "A"], "atoms_that_move_A": [["B", 2.69]], "B_at_the_top": {"neighbours_A": {"Rh": [1.88, 1.88, 1.88, 1.98]}, "next_atom_beyond_those_A": 2.97, "Voronoi_volume_A3": 10.0, "Bader_charge_e": 0.87}, "top_over_its_two_ends_eV": {"r²SCAN": [2.17, 2.17]}, "top_over_the_lowest_form_eV": {"r²SCAN": 2.17}}], "lowest_route_in_any_direction": {"hops_in_a_repeat": 1, "repeat_A": 2.69, "highest_hop": 1, "migration_barrier_eV": {"r²SCAN": 2.17, "PBEsol": 2.31, "RPBE": 2.04}}}], "at_the_interface": [{"defect": "B on a site", "searched": {"PET-MAD": {"starts": 28, "forms": 13}, "r²SCAN": {"forms": 3}}, "forms": [{"form": "A", "B": {"height_A": -1.79, "neighbours_A": {"Rh": [2.06, 2.06, 2.1, 2.11]}, "next_atom_beyond_those_A": 2.73, "Voronoi_volume_A3": 11.9, "from_the_nearest_Rh_site_A": 1.09, "Bader_charge_e": 0.1}, "over_the_lowest_form_eV": {"r²SCAN": 0.0}}, {"form": "B", "B": {"height_A": -1.69, "neighbours_A": {"Rh": [2.1, 2.18, 2.24, 2.26, 2.33, 2.57], "Ti": [2.7]}, "next_atom_beyond_those_A": 2.98, "Voronoi_volume_A3": 11.7, "from_the_nearest_Rh_site_A": 0.65, "Bader_charge_e": -0.05}, "over_the_lowest_form_eV": {"r²SCAN": 0.06}}], "lowest_form_over_the_lowest_state_of_B_here_eV": {"r²SCAN": 1.08, "PBEsol": 1.02, "RPBE": 1.13}}, {"defect": "B as an interstitial", "searched": {"PET-MAD": {"starts": 166, "forms": 23, "paths": 237}, "r²SCAN": {"forms": 6, "paths": 8, "further_tops_looked_at": 3}}, "forms": [{"form": "A", "B": {"height_A": -2.22, "neighbours_A": {"Rh": [2.01, 2.02, 2.03, 2.04, 2.07, 2.07]}, "next_atom_beyond_those_A": 3.3, "Voronoi_volume_A3": 8.5, "Bader_charge_e": 0.26}, "over_the_lowest_form_eV": {"r²SCAN": 0.0}}, {"form": "B", "B": {"height_A": -2.24, "neighbours_A": {"Rh": [2.01, 2.02, 2.03, 2.05, 2.06, 2.06]}, "next_atom_beyond_those_A": 3.26, "Voronoi_volume_A3": 8.5, "Bader_charge_e": 0.27}, "over_the_lowest_form_eV": {"r²SCAN": 0.08}}, {"form": "C", "B": {"height_A": -2.22, "neighbours_A": {"Rh": [1.99, 2.03, 2.05, 2.05, 2.06, 2.08]}, "next_atom_beyond_those_A": 3.25, "Voronoi_volume_A3": 8.5, "Bader_charge_e": 0.26}, "over_the_lowest_form_eV": {"r²SCAN": 0.1}}, {"form": "D", "B": {"height_A": -2.23, "neighbours_A": {"Rh": [2.02, 2.02, 2.02, 2.06, 2.07, 2.07]}, "next_atom_beyond_those_A": 3.33, "Voronoi_volume_A3": 8.5, "Bader_charge_e": 0.26}, "over_the_lowest_form_eV": {"r²SCAN": 0.15}}, {"form": "E", "B": {"height_A": -2.28, "neighbours_A": {"Rh": [1.98, 2.03, 2.03, 2.04, 2.06, 2.06]}, "next_atom_beyond_those_A": 3.28, "Voronoi_volume_A3": 8.4, "Bader_charge_e": 0.27}, "over_the_lowest_form_eV": {"r²SCAN": 0.3}}], "lowest_form_over_the_lowest_state_of_B_here_eV": {"r²SCAN": 0.0, "PBEsol": 0.0, "RPBE": 0.0}, "main_hops": [{"hop": 1, "between_forms": ["E", "C"], "atoms_that_move_A": [["B", 2.72]], "B_at_the_top": {"height_A": -2.2, "neighbours_A": {"Rh": [1.84, 1.86, 2.2, 2.2, 2.22, 2.37]}, "next_atom_beyond_those_A": 3.03, "Voronoi_volume_A3": 9.3, "Bader_charge_e": 0.55}, "top_over_its_two_ends_eV": {"r²SCAN": [1.6, 1.8]}, "top_over_the_lowest_form_eV": {"r²SCAN": 1.9}}, {"hop": 2, "between_forms": ["E", "E"], "atoms_that_move_A": [["B", 2.72]], "B_at_the_top": {"height_A": -2.11, "neighbours_A": {"Rh": [1.86, 1.88, 2.17, 2.18, 2.23, 2.29]}, "next_atom_beyond_those_A": 3.02, "Voronoi_volume_A3": 9.2, "Bader_charge_e": 0.46}, "top_over_its_two_ends_eV": {"r²SCAN": [1.61, 1.61]}, "top_over_the_lowest_form_eV": {"r²SCAN": 1.91}}, {"hop": 3, "between_forms": ["D", "C"], "atoms_that_move_A": [["B", 2.59]], "B_at_the_top": {"height_A": -1.89, "neighbours_A": {"Rh": [1.84, 1.9, 1.96, 2.04]}, "next_atom_beyond_those_A": 2.75, "Voronoi_volume_A3": 10.0, "Bader_charge_e": 0.74}, "top_over_its_two_ends_eV": {"r²SCAN": [1.78, 1.83]}, "top_over_the_lowest_form_eV": {"r²SCAN": 1.93}}], "lowest_route_along_[-101]": {"hops_in_a_repeat": 5, "repeat_A": {"[-101]": 5.38, "[1-21]": 9.31}, "highest_hop": 3, "migration_barrier_eV": {"r²SCAN": 1.93, "PBEsol": 2.03, "RPBE": 1.78}}, "lowest_route_along_[1-21]": {"hops_in_a_repeat": 5, "repeat_A": {"[-101]": 5.38, "[1-21]": 9.31}, "highest_hop": 3, "migration_barrier_eV": {"r²SCAN": 1.93, "PBEsol": 2.03, "RPBE": 1.78}}}], "result": {"in the perfect crystal": {"carried_in_r²SCAN_by": "B as an interstitial", "activation_energy_eV": {"r²SCAN": 2.17, "PBEsol": 2.31, "RPBE": 2.04}}, "along [-101]": {"carried_in_r²SCAN_by": "B as an interstitial", "activation_energy_eV": {"r²SCAN": 1.93, "PBEsol": 2.03, "RPBE": 1.78}}, "along [1-21]": {"carried_in_r²SCAN_by": "B as an interstitial", "activation_energy_eV": {"r²SCAN": 1.93, "PBEsol": 2.03, "RPBE": 1.78}}, "segregation_energy_eV_negative_if_bound": {"r²SCAN": -0.28, "PBEsol": -0.32, "RPBE": -0.29}, "easiest_top_over_the_lowest_state_in_the_perfect_crystal_eV": {"r²SCAN": 1.65, "PBEsol": 1.71, "RPBE": 1.49}, "easiest_direction_less_the_perfect_crystal_eV": {"r²SCAN": -0.24, "PBEsol": -0.28, "RPBE": -0.26}, "agreement": "The methods agree on the sign. In r²SCAN, PBEsol and RPBE the activation energy is lower along the interface. They span 0.04 eV, or 14% of the largest.", "with_the_segregation_energy_counted": {"about": "That difference plus the segregation energy is the change in the activation energy of the flux of B, while it's dilute and in equilibrium with the perfect crystal. A strongly bound one soon fills its sites, and then gains less.", "easiest_direction_less_the_perfect_crystal_eV": {"r²SCAN": -0.51, "PBEsol": -0.6, "RPBE": -0.55}, "agreement": "The methods agree on the sign. In r²SCAN, PBEsol and RPBE that flux has a lower activation energy along the interface. They span 0.09 eV, or 15% of the largest."}, "log10_rates": {"about": "The common logarithm of (kT/h) exp(−E/kT), per second, with that activation energy as E. The prefactor is assumed, and entropies and correlation are left out, so it may be off by a few powers of ten.", "at_100_C": {"easiest direction": {"r²SCAN": -13.2, "PBEsol": -14.5, "RPBE": -11.2, "spread": 3.3}, "perfect crystal": {"r²SCAN": -16.4, "PBEsol": -18.3, "RPBE": -14.7, "spread": 3.6}}, "at_400_C": {"easiest direction": {"r²SCAN": -1.3, "PBEsol": -2.1, "RPBE": -0.2, "spread": 1.9}, "perfect crystal": {"r²SCAN": -3.1, "PBEsol": -4.1, "RPBE": -2.1, "spread": 2.0}}}}, "structures": {"of": "B as an interstitial, at the interface, relaxed in r²SCAN", "cell_A": [[10.7495, 0.0, 0.0], [-5.3747, 9.3093, 0.0], [5.3747, -3.1031, 22.6404]], "interface_at_z_A": 11.32, "symbols": "Rh Rh Rh Rh Rh Rh Rh Rh Rh Rh Rh Rh Rh Rh Rh Rh N N N N N N N N N N N N N Ti Ti Ti Ti Ti Ti Ti Ti Ti Ti Ti Ti Ti Rh Rh Rh Rh Rh Rh Rh Rh Rh Rh Rh Rh Rh Rh Rh Rh Rh Rh Rh Rh Rh Rh Rh Rh Rh Rh Rh Rh Rh Rh Rh Rh Rh Rh Rh Rh Rh Rh Rh Rh Rh Rh Rh Rh Rh Rh Rh Rh Rh Rh Rh Rh Rh Rh Rh Rh Rh Rh Rh Rh Rh Rh Rh Rh Rh Rh Rh Rh Rh Rh Rh Rh Rh Rh Rh Rh Rh Rh Rh Rh Ti Ti Ti Ti Ti Ti Ti Ti Ti Ti Ti Ti Ti N N N N N N N N N N N N N Ti Ti Ti Ti Ti Ti Ti Ti Ti Ti Ti Ti Ti N N N N N N N N N N N N N Ti Ti Ti Ti Ti Ti Ti Ti Ti Ti Ti Ti Ti B", "lowest_form_A": [[-0.01, 6.21, 21.76], [3.95, -0.75, 21.79], [2.63, 1.65, 21.8], [1.39, 3.95, 21.79], [2.73, 6.26, 21.79], [6.63, -0.76, 21.79], [5.28, 1.58, 21.92], [4.09, 3.95, 21.92], [5.47, 6.21, 21.8], [9.43, -0.79, 21.76], [8.0, 1.46, 21.8], [6.73, 3.8, 21.92], [8.09, 6.13, 21.79], [12.08, -0.73, 21.76], [10.71, 1.54, 21.76], [9.42, 3.81, 21.79], [9.93, 3.37, 18.46], [12.0, 1.18, 18.49], [2.04, 4.05, 18.47], [14.06, -0.97, 18.46], [4.16, 1.89, 18.52], [4.92, 4.77, 18.52], [-0.01, 6.21, 18.44], [6.21, -0.24, 18.47], [7.03, 2.67, 18.52], [7.85, 5.52, 18.47], [8.24, -2.38, 18.46], [9.1, 0.5, 18.49], [11.13, -1.67, 18.49], [8.7, 2.19, 19.66], [10.74, 0.0, 19.64], [11.54, 2.84, 19.67], [12.8, -2.11, 19.67], [2.91, 0.68, 19.66], [3.64, 3.53, 19.66], [9.51, 5.06, 19.66], [4.99, -1.45, 19.66], [5.87, 1.4, 19.66], [6.59, 4.39, 19.66], [1.61, 5.72, 19.66], [7.88, -0.72, 19.67], [4.5, 6.45, 19.66], [-4.04, 8.56, 1.42], [-0.03, 1.54, 1.41], [-1.39, 3.88, 1.44], [-2.7, 6.26, 1.43], [-1.34, 8.57, 1.44], [2.66, 1.56, 1.4], [1.3, 3.86, 1.43], [-0.01, 6.21, 1.47], [1.38, 8.51, 1.43], [5.38, 1.55, 1.4], [4.01, 3.86, 1.4], [2.7, 6.17, 1.43], [4.04, 8.52, 1.42], [8.06, 1.53, 1.4], [6.7, 3.9, 1.4], [5.38, 6.22, 1.4], [-2.7, 7.78, 3.61], [1.33, 0.78, 3.6], [-0.02, 3.1, 3.6], [-1.37, 5.44, 3.61], [-0.01, 7.76, 3.61], [4.02, 0.79, 3.6], [2.67, 3.1, 3.6], [1.33, 5.42, 3.61], [2.69, 7.74, 3.6], [6.71, 0.77, 3.59], [5.36, 3.11, 3.59], [4.03, 5.43, 3.6], [5.37, 7.76, 3.61], [9.39, 0.77, 3.6], [8.04, 3.1, 3.59], [6.7, 5.44, 3.6], [-1.36, 6.99, 5.78], [2.67, 0.0, 5.8], [1.33, 2.32, 5.79], [-0.02, 4.65, 5.77], [1.34, 6.97, 5.77], [5.38, -0.0, 5.77], [4.01, 2.33, 5.77], [2.67, 4.64, 5.78], [4.02, 6.98, 5.79], [8.06, -0.01, 5.77], [6.71, 2.33, 5.75], [5.34, 4.65, 5.78], [6.69, 6.99, 5.79], [10.74, 0.0, 5.8], [9.39, 2.34, 5.78], [8.04, 4.67, 5.77], [-0.02, 6.2, 7.92], [4.04, -0.77, 7.97], [2.68, 1.55, 8.0], [1.31, 3.84, 7.97], [2.67, 6.16, 7.98], [6.74, -0.81, 7.95], [5.3, 1.52, 7.92], [3.99, 3.87, 7.97], [5.34, 6.2, 8.01], [9.4, -0.81, 8.01], [8.14, 1.5, 7.92], [6.69, 3.98, 7.93], [8.03, 6.25, 7.97], [12.09, -0.76, 8.0], [10.74, 1.56, 8.01], [9.38, 3.92, 7.95], [1.26, 5.37, 10.14], [0.05, 7.72, 10.12], [4.07, 0.76, 10.27], [2.63, 3.06, 10.28], [3.96, 5.38, 10.27], [2.72, 7.67, 10.26], [6.76, 0.67, 10.35], [5.31, 3.14, 10.36], [6.67, 5.54, 10.29], [5.38, 7.79, 10.3], [9.4, 0.74, 10.32], [8.05, 3.25, 10.36], [-1.38, 5.52, 10.14], [-2.66, 7.85, 10.25], [1.3, 0.8, 10.31], [-0.12, 3.1, 10.25], [7.41, 7.13, 12.4], [9.52, 4.94, 12.41], [4.88, -1.38, 12.39], [0.86, 2.87, 12.4], [1.72, 5.79, 12.4], [7.85, -0.68, 12.43], [2.85, 0.74, 12.39], [3.73, 3.61, 12.45], [4.57, 6.47, 12.39], [10.75, 0.0, 12.42], [5.74, 1.46, 12.44], [6.6, 4.27, 12.43], [8.7, 2.1, 12.42], [-1.67, 6.66, 13.54], [0.44, 4.56, 13.55], [1.21, 7.43, 13.54], [2.49, 2.39, 13.6], [3.32, 5.27, 13.6], [9.49, -1.18, 13.58], [4.52, 0.25, 13.6], [5.37, 3.11, 13.64], [6.18, 5.96, 13.61], [12.39, -0.49, 13.58], [7.42, 0.98, 13.61], [8.27, 3.81, 13.6], [10.36, 1.68, 13.58], [7.85, 5.49, 14.78], [9.93, 3.35, 14.78], [-0.01, 6.22, 14.75], [12.0, 1.19, 14.8], [2.06, 4.07, 14.78], [2.89, 6.94, 14.78], [3.29, -0.96, 14.78], [4.13, 1.91, 14.8], [4.95, 4.78, 14.8], [11.15, -1.67, 14.8], [6.19, -0.23, 14.78], [7.03, 2.64, 14.8], [9.09, 0.5, 14.81], [9.51, 5.02, 16.02], [11.58, 2.87, 16.03], [1.64, 5.74, 16.02], [2.89, 0.71, 16.04], [3.71, 3.58, 16.05], [4.53, 6.45, 16.04], [4.95, -1.43, 16.02], [5.78, 1.44, 16.05], [6.61, 4.3, 16.05], [12.8, -2.15, 16.03], [7.84, -0.7, 16.03], [8.68, 2.16, 16.04], [10.75, 0.0, 16.04], [8.26, 3.84, 17.29], [10.34, 1.68, 17.27], [0.42, 4.54, 17.28], [12.4, -0.49, 17.27], [2.48, 2.38, 17.29], [3.29, 5.25, 17.29], [9.09, 6.68, 17.28], [4.55, 0.24, 17.29], [5.37, 3.11, 17.32], [6.18, 5.98, 17.29], [6.6, -1.9, 17.28], [7.45, 0.97, 17.29], [9.49, -1.18, 17.27], [6.73, 2.32, 9.1]], "top_of_the_easiest_route_A": [[-0.01, 6.21, 21.76], [3.95, -0.75, 21.79], [2.63, 1.65, 21.8], [1.39, 3.95, 21.79], [2.73, 6.26, 21.79], [6.63, -0.76, 21.79], [5.28, 1.58, 21.92], [4.09, 3.95, 21.92], [5.47, 6.21, 21.8], [9.43, -0.79, 21.76], [8.0, 1.46, 21.8], [6.73, 3.8, 21.92], [8.09, 6.13, 21.79], [12.08, -0.73, 21.76], [10.71, 1.54, 21.76], [9.42, 3.81, 21.79], [9.93, 3.37, 18.46], [12.0, 1.18, 18.49], [2.04, 4.05, 18.47], [14.06, -0.97, 18.46], [4.16, 1.89, 18.52], [4.92, 4.77, 18.52], [-0.01, 6.21, 18.44], [6.21, -0.24, 18.47], [7.03, 2.67, 18.52], [7.85, 5.52, 18.47], [8.24, -2.38, 18.46], [9.1, 0.5, 18.49], [11.13, -1.67, 18.49], [8.7, 2.19, 19.66], [10.74, 0.0, 19.64], [11.54, 2.84, 19.67], [12.8, -2.11, 19.67], [2.91, 0.68, 19.66], [3.64, 3.53, 19.66], [9.51, 5.06, 19.66], [4.99, -1.45, 19.66], [5.87, 1.4, 19.66], [6.59, 4.39, 19.66], [1.61, 5.72, 19.66], [7.88, -0.72, 19.67], [4.5, 6.45, 19.66], [-4.03, 8.57, 1.4], [-0.03, 1.55, 1.41], [-1.39, 3.88, 1.44], [-2.69, 6.26, 1.42], [-1.33, 8.58, 1.43], [2.67, 1.57, 1.4], [1.3, 3.87, 1.43], [-0.0, 6.21, 1.47], [1.38, 8.52, 1.43], [5.4, 1.56, 1.38], [4.02, 3.87, 1.4], [2.71, 6.18, 1.44], [4.05, 8.53, 1.41], [8.06, 1.54, 1.39], [6.71, 3.89, 1.39], [5.38, 6.22, 1.39], [-2.68, 7.78, 3.58], [1.34, 0.8, 3.58], [-0.02, 3.11, 3.61], [-1.36, 5.44, 3.61], [0.01, 7.78, 3.61], [4.05, 0.82, 3.57], [2.68, 3.12, 3.6], [1.34, 5.43, 3.62], [2.7, 7.76, 3.6], [6.72, 0.78, 3.6], [5.37, 3.11, 3.59], [4.03, 5.43, 3.6], [5.38, 7.76, 3.57], [9.39, 0.79, 3.58], [8.05, 3.1, 3.6], [6.72, 5.41, 3.55], [-1.36, 7.02, 5.77], [2.74, 0.05, 5.7], [1.34, 2.33, 5.8], [-0.01, 4.66, 5.78], [1.35, 7.0, 5.78], [5.4, 0.03, 5.78], [4.04, 2.34, 5.8], [2.68, 4.65, 5.79], [4.03, 6.99, 5.79], [8.07, 0.02, 5.78], [6.72, 2.34, 5.8], [5.36, 4.65, 5.78], [6.7, 6.92, 5.67], [10.72, 0.03, 5.71], [9.4, 2.34, 5.8], [8.05, 4.66, 5.78], [-0.01, 6.24, 7.92], [4.07, -0.72, 7.95], [2.7, 1.57, 8.02], [1.32, 3.88, 7.97], [2.69, 6.19, 7.96], [6.76, -0.74, 7.96], [5.39, 1.59, 8.0], [4.02, 3.88, 7.99], [5.36, 6.2, 7.98], [9.41, -0.77, 7.99], [8.06, 1.59, 8.01], [6.7, 3.91, 7.99], [8.04, 6.23, 7.93], [12.13, -0.81, 7.62], [10.74, 1.56, 8.03], [9.37, 3.92, 7.97], [1.26, 5.46, 10.12], [0.05, 7.81, 10.12], [4.1, 0.86, 10.3], [2.65, 3.19, 10.26], [3.99, 5.44, 10.27], [2.7, 7.72, 10.23], [6.78, 0.81, 10.27], [5.37, 3.16, 10.3], [6.7, 5.54, 10.27], [5.3, 7.76, 10.42], [9.39, 0.8, 10.31], [8.03, 3.23, 10.27], [-1.38, 5.58, 10.13], [-2.6, 7.9, 10.34], [1.31, 1.08, 10.52], [-0.12, 3.21, 10.28], [7.4, 7.12, 12.44], [9.51, 4.93, 12.39], [4.88, -1.4, 12.41], [0.84, 2.88, 12.46], [1.72, 5.78, 12.4], [7.83, -0.67, 12.4], [2.88, 0.72, 12.47], [3.75, 3.6, 12.42], [4.55, 6.45, 12.47], [10.73, 0.0, 12.48], [5.75, 1.46, 12.41], [6.6, 4.26, 12.41], [8.68, 2.12, 12.39], [-1.67, 6.65, 13.56], [0.44, 4.56, 13.56], [1.21, 7.42, 13.54], [2.5, 2.39, 13.61], [3.31, 5.26, 13.61], [9.47, -1.17, 13.6], [4.54, 0.24, 13.61], [5.37, 3.1, 13.63], [6.18, 5.94, 13.62], [12.38, -0.5, 13.61], [7.42, 0.98, 13.6], [8.26, 3.8, 13.59], [10.34, 1.69, 13.6], [7.84, 5.48, 14.78], [9.92, 3.35, 14.79], [-0.01, 6.2, 14.75], [11.99, 1.19, 14.82], [2.07, 4.07, 14.79], [2.87, 6.94, 14.79], [3.29, -0.97, 14.8], [4.14, 1.91, 14.8], [4.95, 4.77, 14.8], [11.14, -1.67, 14.82], [6.18, -0.23, 14.78], [7.02, 2.64, 14.79], [9.08, 0.5, 14.81], [9.5, 5.02, 16.02], [11.58, 2.87, 16.04], [1.64, 5.74, 16.02], [2.89, 0.71, 16.05], [3.71, 3.58, 16.06], [4.52, 6.45, 16.05], [4.95, -1.43, 16.02], [5.79, 1.44, 16.05], [6.6, 4.3, 16.06], [12.8, -2.16, 16.04], [7.84, -0.7, 16.04], [8.68, 2.16, 16.04], [10.74, 0.0, 16.05], [8.26, 3.83, 17.29], [10.34, 1.68, 17.28], [0.42, 4.54, 17.28], [12.4, -0.49, 17.28], [2.48, 2.38, 17.29], [3.29, 5.25, 17.29], [9.09, 6.68, 17.28], [4.55, 0.24, 17.29], [5.37, 3.11, 17.32], [6.18, 5.97, 17.29], [6.6, -1.9, 17.28], [7.44, 0.97, 17.29], [9.49, -1.18, 17.28], [6.59, 8.84, 9.43]]}, "run_times": ["search for forms and paths on the learned potential PET-MAD, 16 runs (108 to 188 atoms): 2 to 841 s each on 8 vCPUs (AMD EPYC, Intel Xeon).", "search for forms and paths on the learned potential PET-MAD (188 atoms): 6,181 s on 16 vCPUs (AMD EPYC).", "r²SCAN relaxations of forms, paths and saddles in the DFT code, 18 runs (187 to 188 atoms): 125 to 2,947 s each on 16 vCPUs (AMD EPYC, Intel Xeon).", "r²SCAN single point, with a search for lower electronic states, in the DFT code, 2 runs (187 atoms): 1,287 to 2,459 s each on 16 vCPUs (Intel Xeon).", "PBEsol stresses of the perfect crystal, for its lattice, in the DFT code (1 atoms): 6 s on 16 vCPUs (AMD EPYC).", "PBEsol single point, with a search for lower electronic states, in the DFT code, 7 runs (108 to 188 atoms): 23 to 84 s each on one H100.", "RPBE stresses of the perfect crystal, for its lattice, in the DFT code (1 atoms): 5 s on 16 vCPUs (AMD EPYC).", "RPBE single point, with a search for lower electronic states, in the DFT code, 8 runs (108 to 188 atoms): 23 to 75 s each on one H100.", "r²SCAN single point, with a search for lower electronic states, in the DFT code, 12 runs (108 to 188 atoms): 37 to 130 s each on one H100.", "r²SCAN single point, with a search for lower electronic states, in the DFT code (187 atoms): 116 s on one H200.", "PBEsol single point, with a search for lower electronic states, in the DFT code, 2 runs (108 to 187 atoms): 21 to 75 s each on one H200.", "r²SCAN relaxations of forms, paths and saddles in the DFT code, 5 runs (108 to 109 atoms): 306 to 1,231 s each on 8 vCPUs (AMD EPYC, Intel Xeon).", "RPBE single point, with a search for lower electronic states, in the DFT code (108 atoms): 22 s on one H200."]}